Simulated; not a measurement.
{"series": "Clusters of 2 atoms on bare WC(0001), ending in W", "what_changes": "the metal", "about": "These values are gathered from the members' own records, and the series may have further members that aren't given here. A pair of members is compared in the methods that have both. The methods disagree on it if two put it in opposite orders, each by more than any stated margin, and it's otherwise too close to tell if one is within that margin. Signs are counted likewise. A percentage is null where the mean size is within the margin. Agreement between methods doesn't show that they're right.", "quantities": [{"quantity": "binding per atom, against lone adatoms, in eV", "methods_and_checks": ["Slab DFT in our DFT code, on the lowest flat and heaped clusters that a search with learned potentials and DFT found. Each semilocal method relaxed those, and any hybrid's or VASP's values are single points. A positive binding is a gain. One that breaks or much stretches a bond of the slab counts as reacted, and is used only where no other was found, or where most clusters react. A cluster is heaped if an atom sits on top of others, or stands over 1.2 Å above one and clearly further from the slab, so an upright one counts. Any other is called flat, and can be tilted, puckered or even three-dimensional. Either may be a saddle. This method missed our own marks against measurements. In r²SCAN+rVV10, dimers' binding on metals had a median error of 47% (0.09 eV; always guessing the measured median gives 34%), too strong in 6 of 14, with the right sign in 10 of 11 changes over 0.1 eV. Lone atoms' binding, nearly all on metals, had a median error of 26% (0.53 eV; always guessing the measured median gives 15%), too strong in 21 of 26, with the right sign in 48 of 62 changes over 0.1 eV. Whether the flat cluster of six is the lower gave the observed wetting in 50 of 59 pairs, and wrongly said 'wets' in 9 and 'does not wet' in 0, while guessing that metals alone are wetted gets 50. No nitride, silica or passivated face was among these. The search can miss a form's lowest cluster, and the slab, its mesh or a sheet's cell can be too small. A search of twice the effort from another seed, on 25 random pairs whose surface mostly stays intact, ended over 0.1 eV lower for 8 of 129 structures and as much higher for 1 (by at most 1.2 eV, or 11% of that one's binding against free atoms). It found 6 forms that the first hadn't, and missed 3. With a denser mesh (and a metal one layer thicker) or a wider sheet, the binding per atom of 12 clusters of four against free atoms moved by at most 0.09 eV (2%). Heaped less flat moved by at most 0.11 eV (10% of its mean size), but for one case whose new search missed the lowest heap, by 2.0 eV."], "members": [{"member": "Ag", "r²SCAN+rVV10": -0.06, "RPBE": -0.07, "PBEsol": -0.02}, {"member": "Al", "note": "In PBEsol and RPBE a structure is from another search.", "r²SCAN+rVV10": 0.44, "RPBE": 0.43, "PBEsol": 0.47}, {"member": "Au", "r²SCAN+rVV10": -0.04, "RPBE": -0.06, "PBEsol": 0.01}, {"member": "Bi", "r²SCAN+rVV10": -0.05, "RPBE": -0.04, "PBEsol": 0.02}, {"member": "Co", "r²SCAN+rVV10": -0.07, "RPBE": -0.03}, {"member": "Cu", "r²SCAN+rVV10": 0.01, "RPBE": 0.0, "PBEsol": 0.04}, {"member": "Fe", "r²SCAN+rVV10": 0.04, "RPBE": 0.09}, {"member": "In", "r²SCAN+rVV10": 0.19, "RPBE": 0.11, "PBEsol": 0.24}, {"member": "Ir", "r²SCAN+rVV10": 0.01, "RPBE": -0.03, "PBEsol": 0.02}, {"member": "Mg", "r²SCAN+rVV10": 0.08, "RPBE": 0.15, "PBEsol": 0.13}, {"member": "Mn", "r²SCAN+rVV10": 0.08, "RPBE": 0.09, "PBEsol": 0.11}, {"member": "Mo", "r²SCAN+rVV10": 0.1, "RPBE": 0.12, "PBEsol": 0.17}, {"member": "Nb", "note": "Its own record lists doubts.", "r²SCAN+rVV10": 0.2, "RPBE": 0.26, "PBEsol": 0.33}, {"member": "Ni", "r²SCAN+rVV10": 0.06, "RPBE": 0.03}, {"member": "Pd", "note": "Its own record lists doubts.", "r²SCAN+rVV10": 0.04, "RPBE": 0.0, "PBEsol": 0.04}, {"member": "Pt", "note": "Its own record lists doubts.", "r²SCAN+rVV10": 0.02, "RPBE": -0.03, "PBEsol": 0.03}, {"member": "Re", "r²SCAN+rVV10": -0.03, "RPBE": -0.07, "PBEsol": 0.0}, {"member": "Rh", "r²SCAN+rVV10": 0.05, "RPBE": 0.01, "PBEsol": 0.05}, {"member": "Ru", "r²SCAN+rVV10": 0.11, "RPBE": 0.07, "PBEsol": 0.11}, {"member": "Sb", "r²SCAN+rVV10": -0.04, "RPBE": -0.03, "PBEsol": 0.03}, {"member": "Sn", "note": "Its own record lists doubts.", "r²SCAN+rVV10": 0.31, "RPBE": 0.29, "PBEsol": 0.3}, {"member": "Ta", "r²SCAN+rVV10": 0.26, "RPBE": 0.34, "PBEsol": 0.38}, {"member": "Ti", "r²SCAN+rVV10": -0.01, "RPBE": 0.08, "PBEsol": 0.1}, {"member": "W", "r²SCAN+rVV10": 0.2, "RPBE": 0.2, "PBEsol": 0.24}], "agreement": {"margin": 0.04, "RPBE against r²SCAN+rVV10": {"on_each_member's_sign": {"agree": 11, "disagree": 0, "too_close_to_tell": 13}, "on_each_pair's_order": {"agree": 177, "disagree": 4, "too_close_to_tell": 95}, "mean_difference": 0.000417, "mean_absolute_difference_as_percent_of_the_mean_size": 34.8, "mean_absolute_difference_in_changes_between_members_as_percent_of_their_mean_size": 36.6}, "PBEsol against r²SCAN+rVV10": {"on_each_member's_sign": {"agree": 11, "disagree": 0, "too_close_to_tell": 10}, "on_each_pair's_order": {"agree": 143, "disagree": 3, "too_close_to_tell": 64}, "mean_difference": 0.0443, "mean_absolute_difference_as_percent_of_the_mean_size": 40.8, "mean_absolute_difference_in_changes_between_members_as_percent_of_their_mean_size": 30.3}}}, {"quantity": "energy per atom over the bulk metal, in eV", "methods_and_checks": ["Slab DFT in our DFT code, on the lowest flat and heaped clusters that a search with learned potentials and DFT found. Each semilocal method relaxed those, and any hybrid's or VASP's values are single points. A positive binding is a gain. One that breaks or much stretches a bond of the slab counts as reacted, and is used only where no other was found, or where most clusters react. A cluster is heaped if an atom sits on top of others, or stands over 1.2 Å above one and clearly further from the slab, so an upright one counts. Any other is called flat, and can be tilted, puckered or even three-dimensional. Either may be a saddle. This method missed our own marks against measurements. In r²SCAN+rVV10, dimers' binding on metals had a median error of 47% (0.09 eV; always guessing the measured median gives 34%), too strong in 6 of 14, with the right sign in 10 of 11 changes over 0.1 eV. Lone atoms' binding, nearly all on metals, had a median error of 26% (0.53 eV; always guessing the measured median gives 15%), too strong in 21 of 26, with the right sign in 48 of 62 changes over 0.1 eV. Whether the flat cluster of six is the lower gave the observed wetting in 50 of 59 pairs, and wrongly said 'wets' in 9 and 'does not wet' in 0, while guessing that metals alone are wetted gets 50. No nitride, silica or passivated face was among these. The search can miss a form's lowest cluster, and the slab, its mesh or a sheet's cell can be too small. A search of twice the effort from another seed, on 25 random pairs whose surface mostly stays intact, ended over 0.1 eV lower for 8 of 129 structures and as much higher for 1 (by at most 1.2 eV, or 11% of that one's binding against free atoms). It found 6 forms that the first hadn't, and missed 3. With a denser mesh (and a metal one layer thicker) or a wider sheet, the binding per atom of 12 clusters of four against free atoms moved by at most 0.09 eV (2%). Heaped less flat moved by at most 0.11 eV (10% of its mean size), but for one case whose new search missed the lowest heap, by 2.0 eV."], "members": [{"member": "Ag", "r²SCAN+rVV10": 0.13, "RPBE": -0.09, "PBEsol": 0.08}, {"member": "Al", "note": "In PBEsol and RPBE a structure is from another search.", "r²SCAN+rVV10": -0.16, "RPBE": -0.05, "PBEsol": -0.1}, {"member": "Au", "r²SCAN+rVV10": -0.3, "RPBE": -0.52, "PBEsol": -0.32}, {"member": "Co", "r²SCAN+rVV10": 0.53, "RPBE": 0.42}, {"member": "Cu", "r²SCAN+rVV10": 0.31, "RPBE": 0.13, "PBEsol": 0.28}, {"member": "Fe", "r²SCAN+rVV10": 0.53, "RPBE": 0.47}, {"member": "Ir", "r²SCAN+rVV10": 0.23, "RPBE": -0.03, "PBEsol": 0.25}, {"member": "Mg", "r²SCAN+rVV10": -0.25, "RPBE": -0.1, "PBEsol": -0.23}, {"member": "Mo", "r²SCAN+rVV10": 1.31, "RPBE": 1.16, "PBEsol": 1.34}, {"member": "Nb", "note": "Its own record lists doubts.", "r²SCAN+rVV10": 0.77, "RPBE": 0.77, "PBEsol": 0.89}, {"member": "Ni", "r²SCAN+rVV10": 0.24, "RPBE": -0.01}, {"member": "Pd", "note": "Its own record lists doubts.", "r²SCAN+rVV10": -0.47, "RPBE": -0.7, "PBEsol": -0.5}, {"member": "Pt", "note": "Its own record lists doubts.", "r²SCAN+rVV10": -0.61, "RPBE": -0.83, "PBEsol": -0.58}, {"member": "Re", "r²SCAN+rVV10": 1.72, "RPBE": 1.5, "PBEsol": 1.72}, {"member": "Rh", "r²SCAN+rVV10": -0.13, "RPBE": -0.36, "PBEsol": -0.11}, {"member": "Ru", "r²SCAN+rVV10": 0.59, "RPBE": 0.36, "PBEsol": 0.64}, {"member": "Ta", "r²SCAN+rVV10": 1.39, "RPBE": 1.3, "PBEsol": 1.4}, {"member": "Ti", "r²SCAN+rVV10": 0.19, "RPBE": 0.45, "PBEsol": 0.55}, {"member": "W", "r²SCAN+rVV10": 2.02, "RPBE": 1.8, "PBEsol": 1.96}], "agreement": {"margin": 0.04, "RPBE against r²SCAN+rVV10": {"on_each_member's_sign": {"agree": 16, "disagree": 1, "too_close_to_tell": 2}, "on_each_pair's_order": {"agree": 155, "disagree": 6, "too_close_to_tell": 10}, "mean_difference": -0.125, "mean_absolute_difference_as_percent_of_the_mean_size": 28.7, "mean_absolute_difference_in_changes_between_members_as_percent_of_their_mean_size": 18.8}, "PBEsol against r²SCAN+rVV10": {"on_each_member's_sign": {"agree": 16, "disagree": 0}, "on_each_pair's_order": {"agree": 116, "disagree": 1, "too_close_to_tell": 3}, "mean_difference": 0.0331, "mean_absolute_difference_as_percent_of_the_mean_size": 8.6, "mean_absolute_difference_in_changes_between_members_as_percent_of_their_mean_size": 9.7}}}, {"quantity": "heaped less flat, for the whole cluster (positive if flat is lower), in eV", "methods_and_checks": ["Slab DFT in our DFT code, on the lowest flat and heaped clusters that a search with learned potentials and DFT found. Each semilocal method relaxed those, and any hybrid's or VASP's values are single points. A positive binding is a gain. One that breaks or much stretches a bond of the slab counts as reacted, and is used only where no other was found, or where most clusters react. A cluster is heaped if an atom sits on top of others, or stands over 1.2 Å above one and clearly further from the slab, so an upright one counts. Any other is called flat, and can be tilted, puckered or even three-dimensional. Either may be a saddle. This method missed our own marks against measurements. In r²SCAN+rVV10, dimers' binding on metals had a median error of 47% (0.09 eV; always guessing the measured median gives 34%), too strong in 6 of 14, with the right sign in 10 of 11 changes over 0.1 eV. Lone atoms' binding, nearly all on metals, had a median error of 26% (0.53 eV; always guessing the measured median gives 15%), too strong in 21 of 26, with the right sign in 48 of 62 changes over 0.1 eV. Whether the flat cluster of six is the lower gave the observed wetting in 50 of 59 pairs, and wrongly said 'wets' in 9 and 'does not wet' in 0, while guessing that metals alone are wetted gets 50. No nitride, silica or passivated face was among these. The search can miss a form's lowest cluster, and the slab, its mesh or a sheet's cell can be too small. A search of twice the effort from another seed, on 25 random pairs whose surface mostly stays intact, ended over 0.1 eV lower for 8 of 129 structures and as much higher for 1 (by at most 1.2 eV, or 11% of that one's binding against free atoms). It found 6 forms that the first hadn't, and missed 3. With a denser mesh (and a metal one layer thicker) or a wider sheet, the binding per atom of 12 clusters of four against free atoms moved by at most 0.09 eV (2%). Heaped less flat moved by at most 0.11 eV (10% of its mean size), but for one case whose new search missed the lowest heap, by 2.0 eV."], "members": [{"member": "Au", "r²SCAN+rVV10": 1.91, "RPBE": 1.16, "PBEsol": 1.8}, {"member": "In", "r²SCAN+rVV10": 1.67, "RPBE": 1.18, "PBEsol": 1.59}, {"member": "Ir", "r²SCAN+rVV10": 4.45, "RPBE": 3.92, "PBEsol": 4.77}, {"member": "Mg", "r²SCAN+rVV10": 1.54, "RPBE": 1.13, "PBEsol": 1.55}, {"member": "Pt", "note": "Its own record lists doubts.", "r²SCAN+rVV10": 4.2, "RPBE": 3.37, "PBEsol": 4.05}], "agreement": {"margin": 0.05, "all methods": {"on_each_member's_sign": {"agree": 5, "disagree": 0}, "on_each_pair's_order": {"agree": 7, "disagree": 0, "too_close_to_tell": 3}}, "RPBE against r²SCAN+rVV10": {"on_each_member's_sign": {"agree": 5, "disagree": 0}, "on_each_pair's_order": {"agree": 7, "disagree": 0, "too_close_to_tell": 3}, "mean_difference": -0.602, "mean_absolute_difference_as_percent_of_the_mean_size": 21.9, "mean_absolute_difference_in_changes_between_members_as_percent_of_their_mean_size": 13.2}, "PBEsol against r²SCAN+rVV10": {"on_each_member's_sign": {"agree": 5, "disagree": 0}, "on_each_pair's_order": {"agree": 9, "disagree": 0, "too_close_to_tell": 1}, "mean_difference": -0.002, "mean_absolute_difference_as_percent_of_the_mean_size": 4.9, "mean_absolute_difference_in_changes_between_members_as_percent_of_their_mean_size": 12.7}}}]}